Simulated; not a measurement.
{"film": "amorphous In–Ga–Zn oxide (In:Ga:Zn = 1:4:1)", "defect": "one H in an oxygen vacancy", "series": "Single H atoms in oxygen vacancies in amorphous In–Ga–Zn oxide (In:Ga:Zn = 1:4:1), from site to site", "method": "Plane-wave PAW DFT in our DFT code, at the one k-point (¼, ¼, ¼) and at the film's own fixed lattice. r²SCAN found the structures, with the middle of a smooth cutoff at 330 eV in the searches and then at 540 eV. HSE06, DD-PBE0 and HISS are single points at those structures, at 510 eV. DD-PBE0 has 1/ε∞ = 0.294 of exact exchange, by the film's calculated ε∞, and HISS is a double range-separated hybrid. An even number of electrons was relaxed without spin, and then tested for a lower magnetic state in r²SCAN, but in the hybrids only at saddles with a narrow gap. \"HSE06, relaxed\" is no single point, but has each structure converged again in HSE06. At each charge DFT relaxed starting structures about the site, and for a full shell that stayed there a learned potential proposed more. The lowest form at the site was taken, which needn't be the lowest in the cell. Where hops were searched, it then settled, step by step, into any lower minimum that it reaches with its electrons kept, either over less than 0.2 eV or, if that minimum is no hop away, by a way no higher than its lowest hop. Values are for the settled form unless they say otherwise. Only forms with the H on metal were searched, and a hydroxyl beside trapped electrons may lie lower. Further electrons count as the defect's if a metal within 4.2 Å of the H has a good share of them, so their trap may be a new bond beside it. Some starts at −1 moved metals or an O by 1 to 3 Å to make room for one, and how fast such a form arises is unknown. The learned potential followed up only the first round of those starts, and only where that gave a new or lower form. A hop moves an O or H by over 1.5 Å to another site, or changes what an H is bonded to. It keeps any trapped electrons at every minimum and saddle on its way, and in r²SCAN has a barrier back of at least 0.15 eV. Its barrier is r²SCAN's highest saddle over the start, with no zero-point energy or correction for images. Where it has several, those within 0.1 eV of that one were tested too, and some lower ones, as where its prefactor is large. Its rate adds the waiting time over any of them that lengthens the wait by a quarter or more in some method. An untested one may still be the slowest. A rate is along that one way, and counts no time in any minimum but the start. A hop's end may fall further. A single hop may be undone, so these aren't the activation energies of diffusion. Climbing-image nudged elastic bands (NEBs) ran towards the likeliest neighbouring minima. A saddle was sought at each hump, and any that converged was relaxed down both sides, until saddles, or NEBs with no hump, joined the two ends, or a few rounds had run. The lowest hops found are given, with each sort of end in turn. Rates are from harmonic transition-state theory with quantum modes and no thermal expansion, times Skodje and Truhlar's tunnelling factor for a parabolic barrier. A prefactor is one saddle's rate divided by exp(−barrier/kT), so it includes the zero-point energy, which the barrier leaves out. Every method's rate has r²SCAN's prefactor, in which any other mode within 15 cm⁻¹ of zero counts as 15. The modes are the whole cell's, at the lower cutoff. Structures and charges are r²SCAN's. In, Ga and Zn count as bonded to O within 2.65, 2.35 and 2.5 Å, and to H within 2.45, 2.2 and 2.25. A bond to O is broken or made if it passes that by 0.15 Å on both sides. Coordinates are in Å from the O, the vacant site, the H or the middle of two H.", "film's_making": "The film is modelled by 8 cubic, periodic and stoichiometric cells of 174 atoms, with no surface and no hydrogen of their own. A learned potential cooled each from a melt, at 10 K/ps from 1,900 to 700 K, at no pressure. r²SCAN relaxed the cells to zero pressure, though a cube keeps a shear stress of about 1 GPa, and aged them: it put a vacancy (neutral, and +2) or a proton at each O, or a hydride beside each metal atom, relaxed, undid that and relaxed again, and kept any form that was over 0.04 eV lower with no O–O or metal–metal bond. A wider search can still find lower ones. A sputtered or ALD film isn't made so, and its structure may differ.", "known_errors": "At 34 sites r²SCAN's search was repeated with twice the effort and another seed. Of their 50 lowest barriers, 37 stayed within 0.05 eV. The rest moved by a median of 24%, and three several-fold, mostly as the defect began in another form. At the full cutoff and with opposite finite differences, 12 hops' r²SCAN prefactors moved by 0.08 of a decade (root mean square; 20%), but the harmonic approximation itself wasn't tested. Converged again in cells eight times as large, in r²SCAN at the lower cutoff, 61 barriers moved by 0.10 eV (root mean square; 12% of their mean), and most where the defect rearranges the film widely. Nine more had saddles whose filled level lay over r²SCAN's conduction edge or within 0.3 eV of it, and at least four of those ionised. Even with their electrons kept at the defect, the nine fell by 25% on average (17% in HSE06 at those structures), and two by over 75%. At the same structures, 31 r²SCAN barriers differed in VASP by 0.05 eV (root mean square; 6%). Against the RPA at the same structures, 36 barriers of defects with H were on average 12% lower in r²SCAN, and 7 to 8% in HSE06 and DD-PBE0, while HISS's scattered by 12%. For 24 of bare vacancies, the root mean square difference was 5% in HSE06 and DD-PBE0, 10% in r²SCAN and 14% in HISS.", "lab_check": "We found no measured barrier or rate that is known to be this defect's, so these values are unchecked. Models of films' anneals and transistors' drift that were built on like calculations have missed their tests against measurements.", "cell": {"atoms": "In12 Ga48 Zn12 O102", "side_Å": 12.91, "film's_density_g/cm³": 5.53}, "site": "cell 1, site 78 (InGa2), an O that was chosen at random, apart from its cell's others", "charges": [{"charge": "+1", "start": {"vacant_O_site_in_the_perfect_film": {"its_metals_(and_how_many_O_each_has)": "Ga at 1.84 Å (4 O), Ga at 1.85 Å (4 O), In at 2.21 Å (5 O)", "Bader_charge_e": -1.31, "electron's_potential_energy_over_the_mean_at_O_eV": -0.25}, "hydrogen_is": "H on metal", "hydrogen": [{"nearest_O_Å": 2.675, "its_metals": "Zn at 1.72 Å (3 O), In at 1.90 Å (4 O)", "Bader_charge_e": -0.44}]}, "search": "66 relaxations at neighbouring places, 31 NEBs and 36 saddles", "hops": [{"hop": "from H on metal to a hydroxyl", "saddles_on_the_way": 7, "H_moves_Å": [3.12], "film's_change": {"furthest_move": "In by 1.42 Å", "move_over_0.5_Å": "1 In", "bonds_broken": "2 In–O", "bonds_made": "1 In–O"}, "saddle": {"its_unstable_mode_moves_most": "H", "hydrogen": [{"nearest_O_Å": 1.591, "its_metals": "In at 1.81 Å (3 O)", "Bader_charge_e": 0.0}], "atoms_within_3.5_Å_of_the_moving_H_xyz": "H 0.00 0.00 0.00; O -0.79 -1.26 -0.57; In -0.07 1.62 0.80; In -0.16 -0.37 -2.55; Ga -0.03 -2.70 0.34; O -0.91 0.57 2.54; O 1.21 1.22 -2.37; O 2.94 -0.42 -0.08; O -2.07 0.37 -2.26; Ga -2.82 -0.95 -1.05; O -3.12 -0.11 0.56; O -1.39 2.84 -0.36; O 1.32 -2.94 -0.88; O 1.96 -0.55 2.77", "imaginary_wavenumber_cm⁻¹": 796}, "end": {"hydrogen_is": "a hydroxyl", "hydrogen": [{"nearest_O_Å": 0.983, "next_O_Å": 1.87, "between_those_O_Å": 2.76, "nearest_O's_metals": "Ga at 1.87 Å (4 O), In at 2.42 Å (6 O)", "Bader_charge_e": 0.62}], "trapped_electrons": {"of_the_highest_filled_level": "In with 3 O has 33% (and gains 0.93 e), Zn with 3 O has 15% (and gains 0.21 e)", "closest_of_those_metals": "In–Zn at 2.62 Å, against 4.00 in the perfect film"}}, "end_over_the_start_eV": {"r²SCAN": -0.54, "HSE06": -0.59, "DD-PBE0": -0.55, "HISS": -0.45, "HSE06, relaxed": -0.59}, "barrier_eV": {"r²SCAN": 1.42, "HSE06": 1.58, "DD-PBE0": 1.68, "HISS": 2.04, "HSE06, relaxed": 1.58}, "barrier's_range_across_methods": {"eV": 0.63, "percent_of_their_mean": 38}, "zero-point_change_eV": -0.13, "rates": {"100 °C": {"prefactor_THz": 1800.0, "log10_of_the_rate_per_second": {"r²SCAN": -3.9, "HSE06": -6.1, "DD-PBE0": -7.5, "HISS": -12.4, "HSE06, relaxed": -6.1}, "range_in_decades": 8.5, "H's_rate_over_D's": 2.0}, "250 °C": {"prefactor_THz": 750.0, "log10_of_the_rate_per_second": {"r²SCAN": 1.2, "HSE06": -0.3, "DD-PBE0": -1.3, "HISS": -4.8, "HSE06, relaxed": -0.3}, "range_in_decades": 6.1, "H's_rate_over_D's": 1.6}, "400 °C": {"prefactor_THz": 520.0, "log10_of_the_rate_per_second": {"r²SCAN": 4.1, "HSE06": 2.9, "DD-PBE0": 2.1, "HISS": -0.6, "HSE06, relaxed": 2.9}, "range_in_decades": 4.7, "H's_rate_over_D's": 1.5}}}, {"hop": "H moves among the metals", "saddles_on_the_way": 5, "H_moves_Å": [3.41], "film's_change": {"furthest_move": "Zn by 1.23 Å", "move_over_0.5_Å": "1 Zn, 1 Ga and 1 O", "bonds_broken": "1 Ga–O", "bonds_made": "2 Ga–O and 1 Zn–O"}, "saddle": {"its_unstable_mode_moves_most": "H", "hydrogen": [{"nearest_O_Å": 2.361, "its_metals": "Ga at 1.63 Å (4 O)", "Bader_charge_e": -0.41}], "atoms_within_3.5_Å_of_the_moving_H_xyz": "H 0.00 0.00 0.00; Ga -0.32 1.50 -0.56; O -2.17 0.84 -0.40; O 1.44 1.86 0.32; Zn 0.87 1.15 2.04; Zn -2.22 1.00 1.52; O 1.98 -0.42 2.13; O -0.11 1.84 -2.36; O 0.26 -3.04 0.05; O -0.72 -1.79 2.43; Ga 1.74 -2.45 -0.93; O 2.91 -1.04 -0.82; Ga -1.29 -2.76 1.02; O -0.91 0.99 3.03; O -2.66 -2.06 0.03", "imaginary_wavenumber_cm⁻¹": 168}, "end": {"hydrogen_is": "H on metal", "hydrogen": [{"nearest_O_Å": 2.187, "its_metals": "Ga at 1.70 Å (4 O), Zn at 1.77 Å (4 O), Zn at 1.79 Å (4 O)", "Bader_charge_e": -0.45}]}, "end_over_the_start_eV": {"r²SCAN": 1.23, "HSE06": 1.28, "DD-PBE0": 1.33, "HISS": 1.54, "HSE06, relaxed": 1.26}, "barrier_eV": {"r²SCAN": 1.44, "HSE06": 1.49, "DD-PBE0": 1.54, "HISS": 1.74}, "barrier's_range_across_methods": {"eV": 0.29, "percent_of_their_mean": 19}, "zero-point_change_eV": -0.08, "rates": {"100 °C": {"prefactor_THz": 210.0, "log10_of_the_rate_per_second": {"r²SCAN": -5.2, "HSE06": -5.9, "DD-PBE0": -6.5, "HISS": -9.2}, "range_in_decades": 4.0, "H's_rate_over_D's": 1.2}, "250 °C": {"prefactor_THz": 150.0, "log10_of_the_rate_per_second": {"r²SCAN": 0.3, "HSE06": -0.2, "DD-PBE0": -0.6, "HISS": -2.6}, "range_in_decades": 2.8, "H's_rate_over_D's": 1.2}, "400 °C": {"prefactor_THz": 140.0, "log10_of_the_rate_per_second": {"r²SCAN": 3.3, "HSE06": 2.9, "DD-PBE0": 2.6, "HISS": 1.1}, "range_in_decades": 2.2, "H's_rate_over_D's": 1.1}}, "notes": ["At the saddle, relaxing in HSE06 led to another structure, with a move of 0.8 Å, so that has no value."]}, {"hop": "H moves among the metals", "saddles_on_the_way": 2, "H_moves_Å": [3.27], "film's_change": {"furthest_move": "O by 2.28 Å", "move_over_0.5_Å": "9 O, 2 Zn, 2 Ga and 1 In", "bonds_broken": "3 In–O, 2 Ga–O and 1 Zn–O", "bonds_made": "3 In–O, 5 Ga–O and 4 Zn–O"}, "saddle": {"its_unstable_mode_moves_most": "H", "hydrogen": [{"nearest_O_Å": 2.484, "its_metals": "In at 1.86 Å (4 O)", "Bader_charge_e": -0.42}], "atoms_within_3.5_Å_of_the_moving_H_xyz": "H 0.00 0.00 0.00; In -0.88 -1.35 -0.94; O -1.42 0.47 -1.98; O -1.24 -2.07 1.03; In -1.60 2.14 -0.74; Zn -0.60 1.26 2.62; O 0.80 2.43 1.86; O 1.59 2.48 -1.30; Ga 0.25 -2.63 1.93; Ga -2.85 -1.08 1.49; O -2.09 0.00 2.75", "imaginary_wavenumber_cm⁻¹": 295}, "end": {"hydrogen_is": "H on metal", "hydrogen": [{"nearest_O_Å": 2.661, "its_metals": "In at 1.77 Å (4 O), Zn at 1.88 Å (4 O)", "Bader_charge_e": -0.39}]}, "end_over_the_start_eV": {"r²SCAN": 0.33, "HSE06": 0.41, "DD-PBE0": 0.37, "HISS": 0.54, "HSE06, relaxed": 0.42}, "barrier_eV": {"r²SCAN": 1.51, "HSE06": 1.64, "DD-PBE0": 1.65, "HISS": 1.93, "HSE06, relaxed": 1.65}, "barrier's_range_across_methods": {"eV": 0.42, "percent_of_their_mean": 25}, "zero-point_change_eV": -0.1, "rates": {"100 °C": {"prefactor_THz": 6.3, "log10_of_the_rate_per_second": {"r²SCAN": -7.6, "HSE06": -9.4, "DD-PBE0": -9.6, "HISS": -13.3, "HSE06, relaxed": -9.5}, "range_in_decades": 5.7, "H's_rate_over_D's": 1.7}, "250 °C": {"prefactor_THz": 3.3, "log10_of_the_rate_per_second": {"r²SCAN": -2.1, "HSE06": -3.3, "DD-PBE0": -3.4, "HISS": -6.1, "HSE06, relaxed": -3.4}, "range_in_decades": 4.0, "H's_rate_over_D's": 1.5}, "400 °C": {"prefactor_THz": 2.5, "log10_of_the_rate_per_second": {"r²SCAN": 1.1, "HSE06": 0.1, "DD-PBE0": 0.0, "HISS": -2.1, "HSE06, relaxed": 0.0}, "range_in_decades": 3.1, "H's_rate_over_D's": 1.4}}}]}], "note_on_the_runs": "A run of rough relaxations has up to four, with the time of all and the steps of the longest.", "run_times": ["rough r²SCAN relaxations of a search, in our DFT code, 26 runs (174 atoms): 435 to 3,239 s each on 4 vCPUs (AMD EPYC, Intel Xeon).", "rough r²SCAN bands, with their saddles and descents, in our DFT code, 31 runs (174 atoms): 162 to 5,810 s each on 4 vCPUs (AMD EPYC, Intel Xeon).", "r²SCAN saddle search and single point, in our DFT code, 3 runs (174 atoms): 180 to 720 s each on 8 vCPUs (AMD EPYC, Intel Xeon).", "single points in HSE06, DD-PBE0, HISS, with the search for lower states, in our DFT code, 6 runs (174 atoms): 42 to 57 s each on one H100.", "HSE06 saddle search and single point, in our DFT code, 3 runs (174 atoms): 34 to 74 s each on one H100.", "r²SCAN relaxation and single point, in our DFT code, 3 runs (174 atoms): 444 to 670 s each on 8 vCPUs (Intel Xeon).", "HSE06 relaxation and single point, in our DFT code, 3 runs (174 atoms): 24 to 33 s each on one H100.", "the whole cell's rough r²SCAN force constants, by finite differences, in our DFT code, 4 runs (174 atoms): 187 to 229 s each on one H100."]}